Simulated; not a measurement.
{"material": "Pnnm In₄Te₃(010) on P-4m2 HgCdTe₂(100) [zincblende (110)]", "family": "junctions of semiconductors and insulators", "design": {"substrate": "HgCdTe2", "film": "In4Te3", "fit": 1}, "method": "One abrupt interface between two stoichiometric slabs in vacuum, at 0 K, with the film strained to the substrate. Indices are on the axes of each space group's standard setting. Each crystal was relaxed beforehand in r²SCAN+rVV10 in VASP. The learned potential PET-MAD ranked its faces and endings, and with D3 chose the arrangement, and but for magnetic metals and some other magnets set the film's thinning and inner displacements and each slab's far face, which DFT holds as they are. r²SCAN+rVV10 in our DFT code (PAW, 480 eV, dipole correction) relaxed up to 6 Å on each side of the interface, and the same atoms of each slab alone, for up to three pairs of endings. The values are those of the pair with the highest work of separation less the cost of its two cuts, which is the potential's less what the bare slabs gain in DFT. Band edges are those of the unstrained bulk crystals in HSE06, plus any spin–orbit shift from r²SCAN in VASP, lined up by the atoms' potentials in each slab's middle, and followed to the interface along any field there.", "check_against_measurements": {"summary": "The valence offsets were compared with published measurements on 103 pairs, whatever face was measured, and the conduction offsets on 40, many of them derived from measured gaps. They were 0.91 and 0.93 eV off (root mean square). Half of the valence offsets were within 0.38 eV, but 19 missed by over 1 eV, and the worst by 3.9 eV. Sorted afterwards, those with a face that is said to be made neutral by a partly filled plane, or with a warning of a field, did no better than predicting no change, and those with a gap of over 6 eV were about 1.2 eV off. The work and the dipole are unchecked. About a fifth of the library was added after this comparison: most of its magnets, ordered alloys and semimetals, every crystal of over 24 atoms, and those with Pr, Nd or a noble gas.", "properties": {"valence offset": {"bar": "missed, with a mean error in a change of 0.92 eV, against a bar of 0.35 and 1.76 for predicting no change", "least_change_taken_as_resolved": "0.95 eV"}, "conduction offset": {"bar": "missed, with a mean error in a change of 0.70 eV, against a bar of 0.35 and 1.42 for predicting no change", "least_change_taken_as_resolved": "0.95 eV"}}}, "warnings": ["Spin–orbit coupling may close or invert HgCdTe₂'s gap, which these edges don't allow for, so they may be out by a few tenths of an eV.", "Under this face, HgCdTe₂'s ordered cell has planes with unlike shares of Hg and Cd, where a random alloy's are alike. So its bare levels and the values belong to this ordering and ending, and needn't be the alloy's.", "HgCdTe₂ is a small ordered cell, which stands for a crystal whose mixed atoms are usually disordered. Its gap and band edges may differ from a random one's by a few tenths of an eV.", "Only those faces of In₄Te₃ that have small cells were tried, so it may have one of lower energy.", "Nothing tests how far the two crystals would react in time, or whether this interface could be grown. Other faces, endings or oxygen contents can give very different values."], "caution": "Some of these results are doubtful; see the notes after them.", "substrate": {"formula": "HgCdTe2", "space_group": "P-4m2", "lattice_lengths_A": [4.609, 4.609, 6.555], "face": "(100)", "cells_in_the_ending": 1, "outer_planes_before_relaxing": "CdTe, HgTe at 2.3 Å", "on_the_relaxed_bare_face": "each element's outermost atom lies at a depth of 0.0 Å for Te, 0.8 Å for Cd and 2.4 Å for Hg", "hse06_gap_eV": 0.43, "r2scan_rvv10_gap_without_spin_orbit_coupling_eV": 0.29, "spin_orbit_coupling_included": true, "bare_ionisation_energy_eV": 5.1, "bare_electron_affinity_eV": 4.67}, "film": {"formula": "In4Te3", "space_group": "Pnnm", "lattice_lengths_A": [12.834, 15.778, 4.45], "face": "(010)", "cells_in_the_ending": 1, "outer_planes_before_relaxing": "InTe, In at 1.8 Å, Te at 2.7 Å", "on_the_relaxed_bare_face": "each element's outermost atom lies at a depth of 0.0 Å for Te and 0.4 Å for In", "note": "The lattice lengths are the unstrained crystal's, and the bare levels the strained film's.", "hse06_gap_eV": 0.47, "r2scan_rvv10_gap_without_spin_orbit_coupling_eV": 0.36, "spin_orbit_coupling_included": true, "bare_ionisation_energy_eV": 4.62, "bare_electron_affinity_eV": 4.15}, "fit": "1 cell of In₄Te₃(010) on 2 of HgCdTe₂(100), with [001] along [010], in 60.4 Å² and 82 atoms; the film is strained by +3.6% and +2.1% in the plane and −3.3% along its normal", "values": {"valence_offset_eV": 0.23, "conduction_offset_eV": 0.27, "work_of_separation_J_per_m2": 0.32, "shortest_distance_across_A": 2.95, "interface_dipole_eV": -0.25, "alignment": "staggered (type II), with the lower conduction edge in HgCdTe₂ and the higher valence edge in In₄Te₃"}, "standard_errors": {"valence_offset_eV": 0.2, "conduction_offset_eV": 0.2, "interface_dipole_eV": 0.2}, "definitions": {"valence_offset_eV": "The film's valence edge less the substrate's.", "conduction_offset_eV": "The film's conduction edge less the substrate's.", "work_of_separation_J_per_m2": "The energy to part the interface into two relaxed slabs, with the film still strained.", "shortest_distance_across_A": "The shortest distance between an atom of the substrate and one of the film.", "interface_dipole_eV": "How far joining raises the film's levels against the substrate's, from where a common vacuum level puts them.", "standard_errors": "Rough allowances for tied endings, a field in a slab, charge in r²SCAN's bands or a semimetal's gap on the k-mesh. They aren't statistical, and leave out the method's own error."}, "search": ["the learned potential PET-MAD, with D3's dispersion, relaxed 32 placings of 2 pairs of endings, and has a work of separation of 0.34 J/m² for this one", "HgCdTe₂ ends, before relaxing and in one cell of its face, in CdTe, HgTe at 2.3 Å", "In₄Te₃ ends, before relaxing and in one cell of its face, in InTe, In at 1.8 Å, Te at 2.7 Å", "HgCdTe₂'s indices are on its ordered cell's axes, and its (100) is the (110) face of its parent zincblende"], "other_endings": ["in the same DFT with HgCdTe₂ ending in HgTe, CdTe at 2.3 Å, which ranks 0.05 J/m² behind: valence offset +0.36 eV, conduction offset +0.40 eV, dipole −0.23 eV and work of separation 0.27 J/m², with a bare ionisation energy of 5.21 eV for HgCdTe₂ and Te–Hg nearest across (its joined cell's furthest atom, of Hg, moved 0.87 Å; less sure, for charge in r²SCAN's own bands)"], "bonding": "shortest distance across 2.95 Å (Te–Cd, the film's atom first); contacts within 1.17 times their covalent radii and 0.7 Å of both atoms' shortest: Te–Cd 1.7 per nm² at 2.95 Å", "structure": {"cell_A": [[4.609, 0.0, 0.0], [0.0, 13.11, 0.0], [0.0, 0.0, 61.44]], "symbols": "Hg Te Cd Te Hg Te Cd Te Hg Te Cd Te Hg Te Cd Te Hg Te Cd Te Hg Te Cd Te Hg Te Cd Te Hg Te Cd Te Hg Te Cd Te Hg Te Cd Te Te In In Te In In Te Te In In Te Te In In In In Te Te In In Te Te In In Te Te In In In In Te Te In In Te Te In In Te In In Te", "substrate_atoms": 40, "positions_from_the_learned_potential_A": [[4.61, 12.66, 7.44], [2.3, 4.78, 6.64], [2.31, 3.36, 9.08], [0.0, 1.7, 9.18], [0.0, 0.0, 11.47], [2.3, 4.91, 11.47], [2.3, 3.28, 13.77], [0.0, 1.65, 13.77], [0.0, 0.0, 16.07], [2.3, 4.91, 16.07], [2.3, 3.28, 18.38], [0.0, 1.65, 18.38], [0.0, 0.0, 20.68], [2.3, 4.91, 20.68], [2.3, 3.28, 22.99], [0.0, 1.65, 22.99], [0.01, 0.27, 25.47], [2.3, 4.83, 25.33], [2.31, 3.01, 27.54], [4.61, 1.46, 27.95], [4.61, 6.11, 7.44], [2.3, 11.33, 6.64], [2.31, 9.91, 9.08], [0.0, 8.26, 9.18], [0.0, 6.56, 11.47], [2.3, 11.46, 11.47], [2.3, 9.83, 13.77], [0.0, 8.2, 13.77], [0.0, 6.56, 16.07], [2.3, 11.46, 16.07], [2.3, 9.83, 18.38], [0.0, 8.2, 18.38], [0.0, 6.56, 20.68], [2.3, 11.46, 20.68], [2.3, 9.83, 22.99], [0.0, 8.2, 22.99], [4.6, 6.45, 25.23], [2.31, 11.65, 25.14], [2.28, 9.54, 26.86], [4.59, 8.11, 27.61], [4.6, 11.29, 54.8], [4.6, 1.28, 54.37], [2.29, 11.23, 53.11], [2.3, 0.86, 52.08], [2.3, 9.73, 50.75], [4.6, 0.81, 50.17], [2.3, 4.61, 50.41], [4.6, 11.13, 49.44], [2.3, 7.24, 49.32], [4.61, 3.4, 49.01], [4.6, 7.49, 47.51], [2.3, 0.9, 47.24], [2.3, 10.84, 47.09], [4.6, 4.74, 46.56], [4.6, 0.99, 45.51], [2.3, 7.98, 44.97], [2.3, 4.82, 44.83], [4.6, 11.34, 44.56], [4.6, 2.54, 43.19], [2.3, 11.49, 42.75], [4.6, 7.66, 42.59], [2.29, 1.11, 41.84], [4.6, 4.93, 41.68], [2.3, 9.11, 41.24], [2.29, 4.79, 39.88], [4.6, 11.37, 39.6], [4.6, 1.43, 39.46], [2.29, 7.54, 38.93], [2.29, 11.29, 37.87], [4.6, 4.29, 37.33], [4.6, 7.46, 37.2], [2.29, 0.93, 36.93], [2.3, 9.93, 35.43], [4.59, 0.69, 35.12], [2.29, 4.58, 34.96], [4.6, 11.17, 34.05], [2.29, 7.38, 34.24], [4.6, 3.16, 33.68], [4.59, 7.44, 32.39], [4.6, 4.73, 31.36], [2.29, 8.16, 30.11], [2.29, 5.03, 29.68]], "relaxed_positions_A": [[4.61, 12.66, 7.44], [2.3, 4.78, 6.64], [2.31, 3.36, 9.08], [0.0, 1.7, 9.18], [0.0, 0.0, 11.47], [2.3, 4.91, 11.47], [2.3, 3.28, 13.77], [0.0, 1.65, 13.77], [0.0, 0.0, 16.07], [2.3, 4.91, 16.07], [2.3, 3.28, 18.38], [0.0, 1.65, 18.38], [0.0, 0.0, 20.68], [2.3, 4.91, 20.68], [2.3, 3.28, 22.99], [0.0, 1.65, 22.99], [0.01, 0.27, 25.49], [2.3, 4.84, 25.32], [2.3, 3.05, 27.54], [4.61, 1.51, 27.94], [4.61, 6.11, 7.44], [2.3, 11.33, 6.64], [2.31, 9.91, 9.08], [0.0, 8.26, 9.18], [0.0, 6.56, 11.47], [2.3, 11.46, 11.47], [2.3, 9.83, 13.77], [0.0, 8.2, 13.77], [0.0, 6.56, 16.07], [2.3, 11.46, 16.07], [2.3, 9.83, 18.38], [0.0, 8.2, 18.38], [0.0, 6.56, 20.68], [2.3, 11.46, 20.68], [2.3, 9.83, 22.99], [0.0, 8.2, 22.99], [4.61, 6.46, 25.24], [2.31, 11.64, 25.17], [2.29, 9.47, 26.82], [4.6, 8.09, 27.61], [4.6, 11.25, 54.81], [4.6, 1.24, 54.38], [2.3, 11.19, 53.11], [2.3, 0.83, 52.09], [2.3, 9.69, 50.76], [4.6, 0.78, 50.17], [2.3, 4.57, 50.41], [4.6, 11.1, 49.45], [2.3, 7.21, 49.33], [4.61, 3.36, 49.02], [4.6, 7.45, 47.52], [2.3, 0.86, 47.25], [2.3, 10.81, 47.1], [4.6, 4.7, 46.57], [4.6, 0.95, 45.52], [2.3, 7.95, 44.98], [2.3, 4.78, 44.84], [4.6, 11.31, 44.56], [4.6, 2.51, 43.2], [2.3, 11.46, 42.76], [4.6, 7.63, 42.59], [2.29, 1.08, 41.85], [4.6, 4.9, 41.69], [2.3, 9.07, 41.24], [2.29, 4.75, 39.89], [4.6, 11.34, 39.61], [4.6, 1.39, 39.46], [2.3, 7.51, 38.94], [2.29, 11.25, 37.88], [4.6, 4.26, 37.34], [4.6, 7.42, 37.2], [2.29, 0.9, 36.94], [2.3, 9.94, 35.41], [4.6, 0.68, 35.13], [2.29, 4.57, 34.96], [4.6, 11.18, 34.02], [2.29, 7.36, 34.26], [4.6, 3.15, 33.66], [4.6, 7.42, 32.41], [4.6, 4.73, 31.35], [2.29, 8.24, 30.16], [2.29, 5.1, 29.66]], "largest_force_eV_per_A": 0.035}, "notes_on_the_results": {"warnings": ["In r²SCAN's narrower gaps the two crystals' bands overlap, so charge that passes between them may make the offsets too small."]}, "run_times": ["structure search with the learned potential PET-MAD and D3 (82 atoms): 87 s on 16 vCPUs (AMD EPYC).", "r²SCAN+rVV10 potentials and edges of a bulk crystal in our DFT code, 2 runs (4 to 28 atoms): 4 to 22 s each on 16 vCPUs (AMD EPYC, Intel Xeon).", "HSE06 band edges of a bulk crystal in our DFT code (4 atoms): 8 s on 16 vCPUs (AMD EPYC).", "HSE06 band edges of a bulk crystal in our DFT code (28 atoms): 15 s on 60 vCPUs (AMD EPYC).", "r²SCAN+rVV10 relaxation of a slab in our DFT code, 5 runs (40 to 82 atoms): 102 to 354 s each on 16 vCPUs (Intel Xeon).", "r²SCAN+rVV10 single point of a slab in our DFT code, 5 runs (40 to 82 atoms): 69 to 280 s each on 16 vCPUs (Intel Xeon)."]}